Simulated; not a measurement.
{"material": "P6₃/mmc InSe(0001) on C2/c PrNbO₄(22-1)", "family": "junctions of semiconductors and insulators", "design": {"substrate": "PrNbO4", "film": "InSe", "fit": 1}, "method": "One abrupt interface between two stoichiometric slabs in vacuum, at 0 K, with the film strained to the substrate. Indices are on the axes of each space group's standard setting. Each crystal was relaxed beforehand in r²SCAN+rVV10 in VASP. The learned potential PET-MAD ranked its faces and endings, and with D3 chose the arrangement, and but for magnetic metals and some other magnets set the film's thinning and inner displacements and each slab's far face, which DFT holds as they are. r²SCAN+rVV10 in our DFT code (PAW, 480 eV, dipole correction) relaxed up to 6 Å on each side of the interface, and the same atoms of each slab alone, for up to three pairs of endings. The values are those of the pair with the highest work of separation less the cost of its two cuts, which is the potential's less what the bare slabs gain in DFT. Band edges are those of the unstrained bulk crystals in HSE06, plus any spin–orbit shift from r²SCAN in VASP, lined up by the atoms' potentials in each slab's middle, and followed to the interface along any field there.", "check_against_measurements": {"summary": "The valence offsets were compared with published measurements on 103 pairs, whatever face was measured, and the conduction offsets on 40, many of them derived from measured gaps. They were 0.91 and 0.93 eV off (root mean square). Half of the valence offsets were within 0.38 eV, but 19 missed by over 1 eV, and the worst by 3.9 eV. Sorted afterwards, those with a face that is said to be made neutral by a partly filled plane, or with a warning of a field, did no better than predicting no change, and those with a gap of over 6 eV were about 1.2 eV off. The work and the dipole are unchecked. About a fifth of the library was added after this comparison: most of its magnets, ordered alloys and semimetals, every crystal of over 24 atoms, and those with Pr, Nd or a noble gas.", "properties": {"valence offset": {"bar": "missed, with a mean error in a change of 0.92 eV, against a bar of 0.35 and 1.76 for predicting no change", "least_change_taken_as_resolved": "0.95 eV"}, "conduction offset": {"bar": "missed, with a mean error in a change of 0.70 eV, against a bar of 0.35 and 1.42 for predicting no change", "least_change_taken_as_resolved": "0.95 eV"}}}, "warnings": ["The 4f electrons of Pr are held in the core, as for a trivalent atom, by pslibrary's PAW files with an added f projector that was set by agreement with VASP.", "In real PrNbO₄, 4f levels can lie inside this gap, which may then be narrower by over 1 eV, with a higher valence edge, and neither code has them.", "Nothing tests how far the two crystals would react in time, or whether this interface could be grown. Other faces, endings or oxygen contents can give very different values."], "substrate": {"formula": "PrNbO4", "space_group": "C2/c", "lattice_lengths_A": [7.299, 11.378, 5.19], "face": "(22-1)", "cells_in_the_ending": 1, "outer_planes_before_relaxing": "O, O₃ at 1.1 Å, Pr₂Nb₂ at 1.7 Å, O₃ at 2.3 Å", "on_the_relaxed_bare_face": "each element's outermost atom lies at a depth of 0.0 Å for O, 1.6 Å for Nb and 1.8 Å for Pr", "hse06_gap_eV": 5.24, "r2scan_rvv10_gap_without_spin_orbit_coupling_eV": 4.17, "spin_orbit_coupling_included": true, "bare_ionisation_energy_eV": 7.8, "bare_electron_affinity_eV": 2.56}, "film": {"formula": "InSe", "space_group": "P6_3/mmc", "lattice_lengths_A": [4.026, 4.026, 16.911], "face": "(0001)", "cells_in_the_ending": 1, "outer_planes_before_relaxing": "Se, In at 1.3 Å", "on_the_relaxed_bare_face": "each element's outermost atom lies at a depth of 0.0 Å for Se and 1.3 Å for In", "note": "The lattice lengths are the unstrained crystal's, and the bare levels the strained film's.", "hse06_gap_eV": 1.12, "r2scan_rvv10_gap_without_spin_orbit_coupling_eV": 0.81, "spin_orbit_coupling_included": true, "bare_ionisation_energy_eV": 5.64, "bare_electron_affinity_eV": 4.52}, "fit": "4 cells of InSe(0001) on 1 of PrNbO₄(22-1), with [1-100] along [1-10], in 52.7 Å² and 120 atoms; the film is strained by −1.6% and −4.6% in the plane and +1.9% along its normal", "values": {"valence_offset_eV": 1.98, "conduction_offset_eV": -2.14, "work_of_separation_J_per_m2": 0.38, "shortest_distance_across_A": 2.8, "interface_dipole_eV": -0.18, "alignment": "straddling (type I), with the lower conduction edge in InSe and the higher valence edge in InSe"}, "standard_errors": {}, "definitions": {"valence_offset_eV": "The film's valence edge less the substrate's.", "conduction_offset_eV": "The film's conduction edge less the substrate's.", "work_of_separation_J_per_m2": "The energy to part the interface into two relaxed slabs, with the film still strained.", "shortest_distance_across_A": "The shortest distance between an atom of the substrate and one of the film.", "interface_dipole_eV": "How far joining raises the film's levels against the substrate's, from where a common vacuum level puts them."}, "search": ["the learned potential PET-MAD, with D3's dispersion, relaxed 32 placings, and has a work of separation of 0.41 J/m² for this one", "PrNbO₄ ends, before relaxing and in one cell of its face, in O, O₃ at 1.1 Å, Pr₂Nb₂ at 1.7 Å, O₃ at 2.3 Å", "InSe ends, before relaxing and in one cell of its face, in Se, In at 1.3 Å", "the potential has no spin, and was given La in place of Pr"], "other_endings": [], "bonding": "shortest distance across 2.80 Å (Se–O, the film's atom first); contacts within 1.17 times their covalent radii and 0.7 Å of both atoms' shortest: none", "structure": {"cell_A": [[6.759, 0.0, 0.0], [-0.237, 7.799, 0.0], [0.0, 0.0, 57.6]], "symbols": "O O O O Nb Pr Pr Nb O O O O O O O O Nb Pr Pr Nb O O O O O O O O Nb Pr Pr Nb O O O O O O O O Nb Pr Pr Nb O O O O O O O O Nb Pr Pr Nb O O O O O O O O Nb Pr Pr Nb O O O O Se In In Se Se In In Se Se In In Se Se In In Se Se In In Se Se In In Se Se In In Se Se In In Se Se In In Se Se In In Se Se In In Se Se In In Se", "substrate_atoms": 72, "positions_from_the_learned_potential_A": [[1.02, 5.95, 7.25], [6.24, 0.71, 8.16], [3.72, 6.45, 8.32], [3.68, 1.98, 8.47], [4.6, 0.34, 8.87], [1.32, 2.09, 8.94], [4.6, 4.28, 8.99], [1.4, 6.05, 8.94], [2.26, 4.34, 9.34], [2.06, 0.06, 9.64], [6.43, 5.66, 9.66], [6.09, 2.66, 10.24], [4.82, 0.06, 10.7], [4.19, 4.61, 11.26], [1.89, 2.53, 11.29], [1.67, 5.93, 11.65], [2.47, 4.25, 11.92], [5.97, 6.25, 11.97], [2.82, 0.37, 12.06], [6.27, 2.35, 12.08], [0.35, 0.68, 12.48], [0.12, 4.04, 12.69], [4.56, 2.08, 12.7], [3.99, 6.66, 13.4], [2.69, 4.02, 13.74], [2.36, 0.85, 14.41], [-0.17, 6.6, 14.41], [6.55, 2.22, 14.67], [0.63, 0.53, 14.99], [4.09, 2.49, 15.08], [0.73, 4.44, 15.13], [4.19, 6.39, 15.22], [5.03, 4.71, 15.54], [5.0, 0.32, 15.81], [2.47, 6.07, 15.81], [2.14, 2.9, 16.47], [0.84, 0.27, 16.81], [0.27, 4.9, 17.47], [4.74, 2.85, 17.48], [4.46, 6.26, 17.74], [5.3, 4.58, 18.06], [2.01, 6.53, 18.15], [5.64, 0.68, 18.2], [2.34, 2.64, 18.29], [3.18, 0.95, 18.61], [2.91, 4.37, 18.87], [0.62, 2.32, 18.88], [0.05, 6.95, 19.54], [5.5, 4.31, 19.88], [5.17, 1.07, 20.59], [2.63, 6.94, 20.59], [2.63, 2.49, 20.79], [3.45, 0.83, 21.23], [0.16, 2.78, 21.22], [3.54, 4.75, 21.31], [0.26, 6.73, 21.38], [1.06, 5.04, 21.67], [1.1, 0.63, 21.99], [5.31, 6.37, 22.03], [4.9, 3.09, 22.52], [3.62, 0.51, 23.07], [3.08, 5.32, 23.6], [0.9, 3.08, 23.57], [0.5, 6.64, 23.92], [1.31, 4.89, 24.22], [4.9, 6.7, 24.37], [1.64, 1.08, 24.43], [5.11, 2.84, 24.35], [6.0, 1.19, 24.74], [5.79, 4.53, 24.86], [3.46, 2.57, 25.04], [1.64, 4.85, 25.92], [0.39, 6.69, 50.35], [6.2, 0.81, 49.01], [6.19, 0.81, 46.23], [0.38, 6.69, 44.9], [6.2, 0.8, 41.74], [0.38, 6.68, 40.4], [0.39, 6.68, 37.62], [6.2, 0.8, 36.28], [0.39, 6.69, 33.12], [6.19, 0.81, 31.81], [6.19, 0.82, 29.05], [0.36, 6.75, 27.66], [0.51, 2.79, 50.35], [6.08, 4.71, 49.01], [6.08, 4.71, 46.23], [0.5, 2.79, 44.9], [6.08, 4.7, 41.74], [0.5, 2.78, 40.4], [0.51, 2.78, 37.62], [6.08, 4.7, 36.28], [0.51, 2.79, 33.12], [6.09, 4.71, 31.79], [6.11, 4.72, 29.0], [0.49, 2.75, 27.68], [3.95, 0.84, 50.35], [2.76, 2.76, 49.01], [2.76, 2.76, 46.23], [3.94, 0.84, 44.9], [2.76, 2.75, 41.74], [3.94, 0.83, 40.4], [3.94, 0.83, 37.62], [2.76, 2.75, 36.28], [3.94, 0.84, 33.12], [2.76, 2.76, 31.78], [2.76, 2.76, 28.98], [3.94, 0.78, 27.67], [3.83, 4.74, 50.35], [2.65, 6.66, 49.01], [2.64, 6.66, 46.23], [3.82, 4.74, 44.9], [2.64, 6.65, 41.74], [3.82, 4.73, 40.4], [3.83, 4.73, 37.62], [2.64, 6.65, 36.28], [3.83, 4.74, 33.12], [2.64, 6.66, 31.8], [2.63, 6.62, 29.01], [3.88, 4.74, 27.69]], "relaxed_positions_A": [[1.02, 5.95, 7.25], [6.24, 0.71, 8.16], [3.72, 6.45, 8.32], [3.68, 1.98, 8.47], [4.6, 0.34, 8.87], [1.32, 2.09, 8.94], [4.6, 4.28, 8.99], [1.4, 6.05, 8.94], [2.26, 4.34, 9.34], [2.06, 0.06, 9.64], [6.43, 5.66, 9.66], [6.09, 2.66, 10.24], [4.82, 0.06, 10.7], [4.19, 4.61, 11.26], [1.89, 2.53, 11.29], [1.67, 5.93, 11.65], [2.47, 4.25, 11.92], [5.97, 6.25, 11.97], [2.82, 0.37, 12.06], [6.27, 2.35, 12.08], [0.35, 0.68, 12.48], [0.12, 4.04, 12.69], [4.56, 2.08, 12.7], [3.99, 6.66, 13.4], [2.69, 4.02, 13.74], [2.36, 0.85, 14.41], [-0.17, 6.6, 14.41], [6.55, 2.22, 14.67], [0.63, 0.53, 14.99], [4.09, 2.49, 15.08], [0.73, 4.44, 15.13], [4.19, 6.39, 15.22], [5.03, 4.71, 15.54], [5.0, 0.32, 15.81], [2.47, 6.07, 15.81], [2.14, 2.9, 16.47], [0.84, 0.27, 16.81], [0.27, 4.9, 17.47], [4.74, 2.85, 17.48], [4.46, 6.26, 17.74], [5.3, 4.58, 18.06], [2.01, 6.53, 18.15], [5.64, 0.68, 18.2], [2.34, 2.64, 18.29], [3.18, 0.95, 18.61], [2.91, 4.37, 18.87], [0.62, 2.32, 18.88], [0.05, 6.95, 19.54], [5.5, 4.31, 19.88], [5.19, 1.08, 20.57], [2.64, 6.92, 20.58], [2.63, 2.49, 20.81], [3.47, 0.83, 21.2], [0.16, 2.78, 21.2], [3.54, 4.73, 21.29], [0.28, 6.7, 21.36], [1.08, 5.01, 21.62], [1.09, 0.63, 21.97], [5.31, 6.35, 21.99], [4.89, 3.09, 22.5], [3.64, 0.5, 23.04], [3.08, 5.3, 23.61], [0.87, 3.08, 23.55], [0.53, 6.61, 23.91], [1.33, 4.86, 24.23], [4.93, 6.7, 24.28], [1.64, 1.08, 24.32], [5.1, 2.82, 24.33], [6.0, 1.18, 24.74], [5.77, 4.5, 24.88], [3.44, 2.54, 25.02], [1.63, 4.83, 25.94], [0.38, 6.64, 50.31], [6.19, 0.76, 48.98], [6.18, 0.76, 46.19], [0.37, 6.64, 44.86], [6.18, 0.76, 41.7], [0.37, 6.63, 40.36], [0.38, 6.63, 37.58], [6.19, 0.76, 36.24], [0.38, 6.64, 33.08], [6.18, 0.76, 31.76], [6.17, 0.78, 29.01], [0.35, 6.71, 27.64], [0.5, 2.74, 50.31], [6.07, 4.66, 48.98], [6.06, 4.66, 46.19], [0.49, 2.74, 44.86], [6.07, 4.66, 41.7], [0.49, 2.73, 40.36], [0.5, 2.73, 37.58], [6.07, 4.65, 36.24], [0.5, 2.74, 33.08], [6.08, 4.66, 31.74], [6.09, 4.68, 28.96], [0.48, 2.71, 27.63], [3.94, 0.79, 50.31], [2.75, 2.71, 48.98], [2.74, 2.71, 46.19], [3.93, 0.79, 44.86], [2.75, 2.71, 41.7], [3.93, 0.78, 40.36], [3.93, 0.78, 37.58], [2.75, 2.7, 36.24], [3.93, 0.79, 33.08], [2.75, 2.71, 31.73], [2.75, 2.7, 28.92], [3.92, 0.72, 27.62], [3.82, 4.69, 50.31], [2.64, 6.61, 48.98], [2.63, 6.61, 46.19], [3.81, 4.69, 44.86], [2.63, 6.61, 41.7], [3.81, 4.68, 40.36], [3.82, 4.68, 37.58], [2.63, 6.6, 36.24], [3.82, 4.69, 33.08], [2.63, 6.61, 31.75], [2.62, 6.57, 28.98], [3.86, 4.69, 27.65]], "largest_force_eV_per_A": 0.051}, "run_times": ["structure search with the learned potential PET-MAD and D3 (120 atoms): 248 s on 16 vCPUs (AMD EPYC).", "r²SCAN+rVV10 potentials and edges of a bulk crystal in our DFT code, 2 runs (8 to 12 atoms): 7 to 8 s each on 16 vCPUs (AMD EPYC, Intel Xeon).", "HSE06 band edges of a bulk crystal in our DFT code (12 atoms): 40 s on 16 vCPUs (AMD EPYC).", "HSE06 band edges of a bulk crystal in our DFT code (8 atoms): 14 s on 16 vCPUs (Intel Xeon).", "r²SCAN+rVV10 relaxation of a slab in our DFT code, 3 runs (48 to 120 atoms): 57 to 580 s each on 16 vCPUs (AMD EPYC).", "r²SCAN+rVV10 single point of a slab in our DFT code, 3 runs (48 to 120 atoms): 48 to 214 s each on 16 vCPUs (AMD EPYC)."]}